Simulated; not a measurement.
{"series": "Local modes of C_O–N_O in α-Al₂O₃, by charge", "what_changes": "the charge", "about": "These values are gathered from the members' own records, and the series may have further members that aren't given here. A pair of members is compared in the methods that have both. The methods disagree on it if two put it in opposite orders, each by more than any stated margin, and it's otherwise too close to tell if one is within that margin. Signs are counted likewise. A percentage is null where the mean size is within the margin. Agreement between methods doesn't show that they're right.", "quantities": [{"quantity": "the harmonic wavenumber of the highest local vibrational mode of the defect's light atoms and their neighbours, in cm⁻¹", "methods_and_checks": ["Plane-wave PAW DFT in VASP, by finite displacements, in cells of 64 to 224 sites. Each method relaxes the defect itself, on one fixed lattice. A mode counts as local only outside the host's phonon bands, so a defect with none may still vibrate faster than one whose mode lies in a gap between them. Another method's value is for the mode that is highest in r²SCAN, though it may not be that method's own highest. It's r²SCAN's value times their ratio, which may be from a smaller cell or fewer k-points. A small v is a vacancy. For modes of heavier atoms, r²SCAN passed a check against 45 measured lines in semiconductors, with none in an oxide. It found no mode for one. Its harmonic values of the rest were 2.0% off on average and 9% at worst, and its changes between defects in one host were 8% off, with the right sign in 269 of the 270 that were over 3%. HSE06 was about 2% off, and PBEsol and RPBE 3 to 4% too low."], "members": [{"member": "-1", "note": "In r²SCAN it lies 13% above the host's phonon bands. The light atom with the largest share is C (76%), which is nearest to N at 1.86 Å and Al at 1.89 Å.", "r²SCAN": 992.0, "HSE06": 994.0, "PBEsol": 982.0, "RPBE": 990.0}, {"member": "0", "note": "In r²SCAN it lies 9% above the host's phonon bands. The light atom with the largest share is C (63%), which is nearest to N at 1.56 Å and Al at 1.93 Å.", "r²SCAN": 955.0, "HSE06": 969.0, "PBEsol": 955.0, "RPBE": 954.0}, {"member": "+1", "note": "In r²SCAN it lies 39% above the host's phonon bands. The light atom with the largest share is C (57%), which is nearest to N at 1.38 Å and Al at 2.01 Å. Its spin is undecided.", "r²SCAN": 1220.0, "HSE06": 1280.0, "PBEsol": 1226.0, "RPBE": 1205.0}, {"member": "+2", "note": "In r²SCAN it lies 28% above the host's phonon bands. The light atom with the largest share is C (55%), which is nearest to N at 1.41 Å and O at 1.53 Å.", "r²SCAN": 1120.0, "HSE06": 1150.0, "PBEsol": 1127.0, "RPBE": 1114.0}, {"member": "+3", "note": "In r²SCAN it lies 71% above the host's phonon bands. The light atom with the largest share is C (54%), which is nearest to N at 1.29 Å and O at 1.47 Å.", "r²SCAN": 1501.0, "HSE06": 1537.0, "PBEsol": 1463.0, "RPBE": 1461.0}], "agreement": {"margin": 10.0, "all methods": {"on_each_member's_sign": {"agree": 5, "disagree": 0}, "on_each_pair's_order": {"agree": 10, "disagree": 0}}, "HSE06 against r²SCAN": {"on_each_member's_sign": {"agree": 5, "disagree": 0}, "on_each_pair's_order": {"agree": 10, "disagree": 0}, "mean_difference": 28.4, "mean_absolute_difference_as_percent_of_the_mean_size": 2.5, "mean_absolute_difference_in_changes_between_members_as_percent_of_their_mean_size": 10.5}, "PBEsol against r²SCAN": {"on_each_member's_sign": {"agree": 5, "disagree": 0}, "on_each_pair's_order": {"agree": 10, "disagree": 0}, "mean_difference": -7.0, "mean_absolute_difference_as_percent_of_the_mean_size": 1.1, "mean_absolute_difference_in_changes_between_members_as_percent_of_their_mean_size": 8.0}, "RPBE against r²SCAN": {"on_each_member's_sign": {"agree": 5, "disagree": 0}, "on_each_pair's_order": {"agree": 10, "disagree": 0}, "mean_difference": -12.8, "mean_absolute_difference_as_percent_of_the_mean_size": 1.1, "mean_absolute_difference_in_changes_between_members_as_percent_of_their_mean_size": 6.9}}}]}